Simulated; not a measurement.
{"series": "Thermal ALD from Ti(CH3)Cl3 and AlH3(N(CH3)3)", "what_changes": "the film or its face", "about": "These values are gathered from the members' own records, and the series may have further members that aren't given here. A pair of members is compared in the methods that have both. The methods disagree on it if two put it in opposite orders, each by more than any stated margin, and it's otherwise too close to tell if one is within that margin. Signs are counted likewise. A percentage is null where the mean size is within the margin. Agreement between methods doesn't show that they're right.", "quantities": [{"quantity": "the lowest temperature at which the precursor by itself goes on depositing its metal, or a carbide, nitride, oxide or phosphide of it, in K", "methods_and_checks": ["Our own mean-field simulations of thermal ALD on one face of the film, every 25 °C from 50 to 650 °C, with rate constants from plane-wave DFT: rev-vdW-DF2's structures and vibrations, and each functional's single points. Doses are 10 Pa of the precursor for 2 s and 100 Pa of each co-reactant for 10 s. optB88-vdW is close kin to rev-vdW-DF2, and RPBE has no dispersion, which can give a molecule a false barrier to landing. The model has only the film's own surface and buries free carbon only where a quantity says so, so it can miss the decomposition that ends a real window. It assumes that by-products never return, so that an uphill cycle can run, that a dose of Si or B limits itself, and that just one layer of a compound film can react in a cycle, and mixes freely. It also assumes that H and a co-reactant's own species don't crowd the precursor's, though in DFT's layers they do. Many windows rest on that, so a note gives rev-vdW-DF2's value with shared crowding where it differs. Each cycle has its own list of steps, whose choice can change a carbon-bearing precursor's growth hundreds of times, and decide whether there is any. A full layer can jam, since a step's products need their whole size in it, which can give a false lack of growth. Growth can be very sensitive to those sizes: making one residue 7% smaller cut one cycle's a hundredfold, and giving fragments that differ only in H their own sizes, in place of one, moved some onsets by over 200 K, in several functionals alike. Growth counts as the film's where it's near its composition, the precursor doesn't go on depositing with its residues, and no one foreign solid stays favoured, with over one atom a nm² of its foreign elements on the face, through all the doses (in unlimited growth, the precursor's) of the last cycle, or of most of the last ones where they swing. One usually is after some dose, so a real film may be impure. Growth doesn't count as self-limited where a longer dose of the precursor, or of a co-reactant with Al or Zn, was found to raise the deposit steeply, to several layers. All four functionals put every checked deposition from a halide, a carbonyl or RuO4 too far uphill, by about half of its enthalpy's mean size, so a lack of growth, or etching, may be false even where they agree. This model missed our pass mark against published processes (70% of each outcome right, and temperatures within 50 K, better than guessing their median and 75% in order). So did an earlier version, whose cases guided its changes. It ran at its own doses, on flat faces, and is fitted to no case, but wasn't built blind to any. Growth counted, self-limited or not, at any temperature that the paper tried, unless one foreign solid stayed favoured. The figures are rev-vdW-DF2's. Its new cases are too few for a pass. Of 6 processes that grew the metal, it grew it in 3, but all of those are just old cases with one more dose. In 6 that grew an oxide or a nitride, it grew no metal, but nothing else either. For 7 precursors, its temperatures of decomposition were a mean 219 K from the published ones (42% of the absolute temperature; +162 K with its sign), or 120 K (23%; +40 K) if their carbon can become graphite, against 85 K for guessing their median. Many of the published ones are only upper bounds, and one is disputed. On the old cases, which are no test of the changes, it grew the metal in 19 of the 24 that did (RPBE in 4, and rev-vdW-DF2 in 2 if every adsorbate crowds every other), and wrongly in 3 of the 11 that didn't. It was off by 78 K (16%; +58 K) in 18 lowest reported temperatures of growth, against 47 K for guessing, and by 267 K (50%; +255 K) in 8 of decomposition, or 126 K (24%; +37 K) with graphite, against 86 K. Temperatures outside 50 to 650 °C count as those ends, and without graphite 9 of the 15 precursors didn't decompose below 650 °C. Most of the processes that grew the metal burn the ligands of Ru, Rh or Ir, and none confirms the model's growth from a chloride, or of a silicide or an aluminide. The model also missed our pass mark on published processes for Co, Cu, Ni, Pt, W and four nitrides, with no silicide or aluminide among them. They were listed beforehand, but the model was then changed after runs on closely related cycles, and a few weren't calculated. In rev-vdW-DF2 it grew the metal in 13 of 15 that did (7 if every adsorbate crowds every other, and 4 in RPBE), though two of those were only a Cu precursor's own decomposition. The count stayed at 13 until more of nitrogen's steps were added, which made it 14, but that came after these results had been seen, so the gain is no test. It grew the metal in just 2 of 12 more that had been set aside as poorer tests. It grew a conducting nitride in 2 of 10 that did, and only from 450 °C. Of 28 that gave an oxide, another nitride or nothing, it wrongly grew the conductor in 11 (4 with that crowding), and nothing in 14. With O₂ or O₃ as the only co-reactant, all 12 processes of Co, Cu, Ni and W really gave oxides, but it gave the metal in 7. It was off by a mean 122 K (23% of the absolute temperature; +89 K with its sign) in 11 lowest reported temperatures of growth, most of all on the nitrides, against 79 K for guessing their median. In 11 temperatures of decomposition, many only bounds and none on Cu or Ni, it was off by 264 K (51%; +264 K), or 135 K (26%; +84 K) with graphite, against 66 K. Those figures count as 650 °C the 2 that didn't grow below that, and the 7 that didn't decompose (1 with graphite)."], "members": [{"member": "Al₃Ti(110)", "note": "With shared crowding, 448 K. Any metal from the precursor by itself grows at this compound face's rates, though it would soon cover the face, so such growth may be false. The precursor's carbon has no sink in the model's main runs, so any that stays shuts the face, and limits the growth by assumption. A lack of deposition by the precursor alone, or a window's upper end, is therefore no sign that it's stable. In the other limit, if its carbon can also become graphite with no barrier, which may be too easy, the precursor alone first goes on depositing at 125 °C in rev-vdW-DF2. Only bare C atoms and chains become graphite, so any other fragments can jam the face, and delay that by over 100 K. TiCl3 leaves as fast as its vapour pressure in the model allows at 200 to 225 °C in r²SCAN+rVV10; 225 °C in optB88-vdW. That rate is an upper bound, and the pressure can be several powers of ten off, so any etching, onset or end of growth there is unsure. Near or below the simulated amounts of C*, DFT's layers rebuild the face or react, so their saturation is unsure, and a real face may go on reacting.", "r²SCAN+rVV10": 498.0, "optB88-vdW": 548.0}, {"member": "γ-TiAl(110)", "note": "No temperature can be given in rev-vdW-DF2 and optB88-vdW. With shared crowding, 523 K. Any metal from the precursor by itself grows at this compound face's rates, though it would soon cover the face, so such growth may be false. The precursor's carbon has no sink in the model's main runs, so any that stays shuts the face, and limits the growth by assumption. A lack of deposition by the precursor alone, or a window's upper end, is therefore no sign that it's stable. In the other limit, if its carbon can also become graphite with no barrier, which may be too easy, the precursor alone first goes on depositing at 175 °C in rev-vdW-DF2. Only bare C atoms and chains become graphite, so any other fragments can jam the face, and delay that by over 100 K. TiCl3 leaves as fast as its vapour pressure in the model allows at 200 °C in r²SCAN+rVV10. That rate is an upper bound, and the pressure can be several powers of ten off, so any etching, onset or end of growth there is unsure. Near or below the simulated amounts of C*, DFT's layers rebuild the face or react, so their saturation is unsure, and a real face may go on reacting."}]}, {"quantity": "the lowest temperature at which one dose of the precursor by itself leaves a C atom a nm² in broken ligands, in K", "methods_and_checks": ["Our own mean-field simulations of thermal ALD on one face of the film, every 25 °C from 50 to 650 °C, with rate constants from plane-wave DFT: rev-vdW-DF2's structures and vibrations, and each functional's single points. Doses are 10 Pa of the precursor for 2 s and 100 Pa of each co-reactant for 10 s. optB88-vdW is close kin to rev-vdW-DF2, and RPBE has no dispersion, which can give a molecule a false barrier to landing. The model has only the film's own surface and buries free carbon only where a quantity says so, so it can miss the decomposition that ends a real window. It assumes that by-products never return, so that an uphill cycle can run, that a dose of Si or B limits itself, and that just one layer of a compound film can react in a cycle, and mixes freely. It also assumes that H and a co-reactant's own species don't crowd the precursor's, though in DFT's layers they do. Many windows rest on that, so a note gives rev-vdW-DF2's value with shared crowding where it differs. Each cycle has its own list of steps, whose choice can change a carbon-bearing precursor's growth hundreds of times, and decide whether there is any. A full layer can jam, since a step's products need their whole size in it, which can give a false lack of growth. Growth can be very sensitive to those sizes: making one residue 7% smaller cut one cycle's a hundredfold, and giving fragments that differ only in H their own sizes, in place of one, moved some onsets by over 200 K, in several functionals alike. Growth counts as the film's where it's near its composition, the precursor doesn't go on depositing with its residues, and no one foreign solid stays favoured, with over one atom a nm² of its foreign elements on the face, through all the doses (in unlimited growth, the precursor's) of the last cycle, or of most of the last ones where they swing. One usually is after some dose, so a real film may be impure. Growth doesn't count as self-limited where a longer dose of the precursor, or of a co-reactant with Al or Zn, was found to raise the deposit steeply, to several layers. All four functionals put every checked deposition from a halide, a carbonyl or RuO4 too far uphill, by about half of its enthalpy's mean size, so a lack of growth, or etching, may be false even where they agree. This model missed our pass mark against published processes (70% of each outcome right, and temperatures within 50 K, better than guessing their median and 75% in order). So did an earlier version, whose cases guided its changes. It ran at its own doses, on flat faces, and is fitted to no case, but wasn't built blind to any. Growth counted, self-limited or not, at any temperature that the paper tried, unless one foreign solid stayed favoured. The figures are rev-vdW-DF2's. Its new cases are too few for a pass. Of 6 processes that grew the metal, it grew it in 3, but all of those are just old cases with one more dose. In 6 that grew an oxide or a nitride, it grew no metal, but nothing else either. For 7 precursors, its temperatures of decomposition were a mean 219 K from the published ones (42% of the absolute temperature; +162 K with its sign), or 120 K (23%; +40 K) if their carbon can become graphite, against 85 K for guessing their median. Many of the published ones are only upper bounds, and one is disputed. On the old cases, which are no test of the changes, it grew the metal in 19 of the 24 that did (RPBE in 4, and rev-vdW-DF2 in 2 if every adsorbate crowds every other), and wrongly in 3 of the 11 that didn't. It was off by 78 K (16%; +58 K) in 18 lowest reported temperatures of growth, against 47 K for guessing, and by 267 K (50%; +255 K) in 8 of decomposition, or 126 K (24%; +37 K) with graphite, against 86 K. Temperatures outside 50 to 650 °C count as those ends, and without graphite 9 of the 15 precursors didn't decompose below 650 °C. Most of the processes that grew the metal burn the ligands of Ru, Rh or Ir, and none confirms the model's growth from a chloride, or of a silicide or an aluminide. The model also missed our pass mark on published processes for Co, Cu, Ni, Pt, W and four nitrides, with no silicide or aluminide among them. They were listed beforehand, but the model was then changed after runs on closely related cycles, and a few weren't calculated. In rev-vdW-DF2 it grew the metal in 13 of 15 that did (7 if every adsorbate crowds every other, and 4 in RPBE), though two of those were only a Cu precursor's own decomposition. The count stayed at 13 until more of nitrogen's steps were added, which made it 14, but that came after these results had been seen, so the gain is no test. It grew the metal in just 2 of 12 more that had been set aside as poorer tests. It grew a conducting nitride in 2 of 10 that did, and only from 450 °C. Of 28 that gave an oxide, another nitride or nothing, it wrongly grew the conductor in 11 (4 with that crowding), and nothing in 14. With O₂ or O₃ as the only co-reactant, all 12 processes of Co, Cu, Ni and W really gave oxides, but it gave the metal in 7. It was off by a mean 122 K (23% of the absolute temperature; +89 K with its sign) in 11 lowest reported temperatures of growth, most of all on the nitrides, against 79 K for guessing their median. In 11 temperatures of decomposition, many only bounds and none on Cu or Ni, it was off by 264 K (51%; +264 K), or 135 K (26%; +84 K) with graphite, against 66 K. Those figures count as 650 °C the 2 that didn't grow below that, and the 7 that didn't decompose (1 with graphite)."], "members": [{"member": "Al₃Ti(110)", "note": "None up to 923 K in RPBE. Any metal from the precursor by itself grows at this compound face's rates, though it would soon cover the face, so such growth may be false. The precursor's carbon has no sink in the model's main runs, so any that stays shuts the face, and limits the growth by assumption. A lack of deposition by the precursor alone, or a window's upper end, is therefore no sign that it's stable. In the other limit, if its carbon can also become graphite with no barrier, which may be too easy, the precursor alone first goes on depositing at 125 °C in rev-vdW-DF2. Only bare C atoms and chains become graphite, so any other fragments can jam the face, and delay that by over 100 K. TiCl3 leaves as fast as its vapour pressure in the model allows at 200 to 225 °C in r²SCAN+rVV10; 225 °C in optB88-vdW. That rate is an upper bound, and the pressure can be several powers of ten off, so any etching, onset or end of growth there is unsure. Near or below the simulated amounts of C*, DFT's layers rebuild the face or react, so their saturation is unsure, and a real face may go on reacting."}, {"member": "γ-TiAl(110)", "note": "Any metal from the precursor by itself grows at this compound face's rates, though it would soon cover the face, so such growth may be false. The precursor's carbon has no sink in the model's main runs, so any that stays shuts the face, and limits the growth by assumption. A lack of deposition by the precursor alone, or a window's upper end, is therefore no sign that it's stable. In the other limit, if its carbon can also become graphite with no barrier, which may be too easy, the precursor alone first goes on depositing at 175 °C in rev-vdW-DF2. Only bare C atoms and chains become graphite, so any other fragments can jam the face, and delay that by over 100 K. TiCl3 leaves as fast as its vapour pressure in the model allows at 200 °C in r²SCAN+rVV10. That rate is an upper bound, and the pressure can be several powers of ten off, so any etching, onset or end of growth there is unsure. Near or below the simulated amounts of C*, DFT's layers rebuild the face or react, so their saturation is unsure, and a real face may go on reacting."}]}, {"quantity": "the lowest temperature at which the precursor by itself goes on depositing if its carbon can also become graphite with no barrier, in K", "methods_and_checks": ["Our own mean-field simulations of thermal ALD on one face of the film, every 25 °C from 50 to 650 °C, with rate constants from plane-wave DFT: rev-vdW-DF2's structures and vibrations, and each functional's single points. Doses are 10 Pa of the precursor for 2 s and 100 Pa of each co-reactant for 10 s. optB88-vdW is close kin to rev-vdW-DF2, and RPBE has no dispersion, which can give a molecule a false barrier to landing. The model has only the film's own surface and buries free carbon only where a quantity says so, so it can miss the decomposition that ends a real window. It assumes that by-products never return, so that an uphill cycle can run, that a dose of Si or B limits itself, and that just one layer of a compound film can react in a cycle, and mixes freely. It also assumes that H and a co-reactant's own species don't crowd the precursor's, though in DFT's layers they do. Many windows rest on that, so a note gives rev-vdW-DF2's value with shared crowding where it differs. Each cycle has its own list of steps, whose choice can change a carbon-bearing precursor's growth hundreds of times, and decide whether there is any. A full layer can jam, since a step's products need their whole size in it, which can give a false lack of growth. Growth can be very sensitive to those sizes: making one residue 7% smaller cut one cycle's a hundredfold, and giving fragments that differ only in H their own sizes, in place of one, moved some onsets by over 200 K, in several functionals alike. Growth counts as the film's where it's near its composition, the precursor doesn't go on depositing with its residues, and no one foreign solid stays favoured, with over one atom a nm² of its foreign elements on the face, through all the doses (in unlimited growth, the precursor's) of the last cycle, or of most of the last ones where they swing. One usually is after some dose, so a real film may be impure. Growth doesn't count as self-limited where a longer dose of the precursor, or of a co-reactant with Al or Zn, was found to raise the deposit steeply, to several layers. All four functionals put every checked deposition from a halide, a carbonyl or RuO4 too far uphill, by about half of its enthalpy's mean size, so a lack of growth, or etching, may be false even where they agree. This model missed our pass mark against published processes (70% of each outcome right, and temperatures within 50 K, better than guessing their median and 75% in order). So did an earlier version, whose cases guided its changes. It ran at its own doses, on flat faces, and is fitted to no case, but wasn't built blind to any. Growth counted, self-limited or not, at any temperature that the paper tried, unless one foreign solid stayed favoured. The figures are rev-vdW-DF2's. Its new cases are too few for a pass. Of 6 processes that grew the metal, it grew it in 3, but all of those are just old cases with one more dose. In 6 that grew an oxide or a nitride, it grew no metal, but nothing else either. For 7 precursors, its temperatures of decomposition were a mean 219 K from the published ones (42% of the absolute temperature; +162 K with its sign), or 120 K (23%; +40 K) if their carbon can become graphite, against 85 K for guessing their median. Many of the published ones are only upper bounds, and one is disputed. On the old cases, which are no test of the changes, it grew the metal in 19 of the 24 that did (RPBE in 4, and rev-vdW-DF2 in 2 if every adsorbate crowds every other), and wrongly in 3 of the 11 that didn't. It was off by 78 K (16%; +58 K) in 18 lowest reported temperatures of growth, against 47 K for guessing, and by 267 K (50%; +255 K) in 8 of decomposition, or 126 K (24%; +37 K) with graphite, against 86 K. Temperatures outside 50 to 650 °C count as those ends, and without graphite 9 of the 15 precursors didn't decompose below 650 °C. Most of the processes that grew the metal burn the ligands of Ru, Rh or Ir, and none confirms the model's growth from a chloride, or of a silicide or an aluminide. The model also missed our pass mark on published processes for Co, Cu, Ni, Pt, W and four nitrides, with no silicide or aluminide among them. They were listed beforehand, but the model was then changed after runs on closely related cycles, and a few weren't calculated. In rev-vdW-DF2 it grew the metal in 13 of 15 that did (7 if every adsorbate crowds every other, and 4 in RPBE), though two of those were only a Cu precursor's own decomposition. The count stayed at 13 until more of nitrogen's steps were added, which made it 14, but that came after these results had been seen, so the gain is no test. It grew the metal in just 2 of 12 more that had been set aside as poorer tests. It grew a conducting nitride in 2 of 10 that did, and only from 450 °C. Of 28 that gave an oxide, another nitride or nothing, it wrongly grew the conductor in 11 (4 with that crowding), and nothing in 14. With O₂ or O₃ as the only co-reactant, all 12 processes of Co, Cu, Ni and W really gave oxides, but it gave the metal in 7. It was off by a mean 122 K (23% of the absolute temperature; +89 K with its sign) in 11 lowest reported temperatures of growth, most of all on the nitrides, against 79 K for guessing their median. In 11 temperatures of decomposition, many only bounds and none on Cu or Ni, it was off by 264 K (51%; +264 K), or 135 K (26%; +84 K) with graphite, against 66 K. Those figures count as 650 °C the 2 that didn't grow below that, and the 7 that didn't decompose (1 with graphite)."], "members": [{"member": "Al₃Ti(110)", "note": "Any metal from the precursor by itself grows at this compound face's rates, though it would soon cover the face, so such growth may be false. The precursor's carbon has no sink in the model's main runs, so any that stays shuts the face, and limits the growth by assumption. A lack of deposition by the precursor alone, or a window's upper end, is therefore no sign that it's stable. In the other limit, if its carbon can also become graphite with no barrier, which may be too easy, the precursor alone first goes on depositing at 125 °C in rev-vdW-DF2. Only bare C atoms and chains become graphite, so any other fragments can jam the face, and delay that by over 100 K. TiCl3 leaves as fast as its vapour pressure in the model allows at 200 to 225 °C in r²SCAN+rVV10; 225 °C in optB88-vdW. That rate is an upper bound, and the pressure can be several powers of ten off, so any etching, onset or end of growth there is unsure. Near or below the simulated amounts of C*, DFT's layers rebuild the face or react, so their saturation is unsure, and a real face may go on reacting."}, {"member": "γ-TiAl(110)", "note": "With shared crowding, 498 K. Any metal from the precursor by itself grows at this compound face's rates, though it would soon cover the face, so such growth may be false. The precursor's carbon has no sink in the model's main runs, so any that stays shuts the face, and limits the growth by assumption. A lack of deposition by the precursor alone, or a window's upper end, is therefore no sign that it's stable. In the other limit, if its carbon can also become graphite with no barrier, which may be too easy, the precursor alone first goes on depositing at 175 °C in rev-vdW-DF2. Only bare C atoms and chains become graphite, so any other fragments can jam the face, and delay that by over 100 K. TiCl3 leaves as fast as its vapour pressure in the model allows at 200 °C in r²SCAN+rVV10. That rate is an upper bound, and the pressure can be several powers of ten off, so any etching, onset or end of growth there is unsure. Near or below the simulated amounts of C*, DFT's layers rebuild the face or react, so their saturation is unsure, and a real face may go on reacting.", "rev-vdW-DF2": 448.0, "optB88-vdW": 448.0}]}, {"quantity": "the width of the film's window of self-limited growth up to 400 °C, in K (25 for each temperature in it)", "methods_and_checks": ["Our own mean-field simulations of thermal ALD on one face of the film, every 25 °C from 50 to 650 °C, with rate constants from plane-wave DFT: rev-vdW-DF2's structures and vibrations, and each functional's single points. Doses are 10 Pa of the precursor for 2 s and 100 Pa of each co-reactant for 10 s. optB88-vdW is close kin to rev-vdW-DF2, and RPBE has no dispersion, which can give a molecule a false barrier to landing. The model has only the film's own surface and buries free carbon only where a quantity says so, so it can miss the decomposition that ends a real window. It assumes that by-products never return, so that an uphill cycle can run, that a dose of Si or B limits itself, and that just one layer of a compound film can react in a cycle, and mixes freely. It also assumes that H and a co-reactant's own species don't crowd the precursor's, though in DFT's layers they do. Many windows rest on that, so a note gives rev-vdW-DF2's value with shared crowding where it differs. Each cycle has its own list of steps, whose choice can change a carbon-bearing precursor's growth hundreds of times, and decide whether there is any. A full layer can jam, since a step's products need their whole size in it, which can give a false lack of growth. Growth can be very sensitive to those sizes: making one residue 7% smaller cut one cycle's a hundredfold, and giving fragments that differ only in H their own sizes, in place of one, moved some onsets by over 200 K, in several functionals alike. Growth counts as the film's where it's near its composition, the precursor doesn't go on depositing with its residues, and no one foreign solid stays favoured, with over one atom a nm² of its foreign elements on the face, through all the doses (in unlimited growth, the precursor's) of the last cycle, or of most of the last ones where they swing. One usually is after some dose, so a real film may be impure. Growth doesn't count as self-limited where a longer dose of the precursor, or of a co-reactant with Al or Zn, was found to raise the deposit steeply, to several layers. All four functionals put every checked deposition from a halide, a carbonyl or RuO4 too far uphill, by about half of its enthalpy's mean size, so a lack of growth, or etching, may be false even where they agree. This model missed our pass mark against published processes (70% of each outcome right, and temperatures within 50 K, better than guessing their median and 75% in order). So did an earlier version, whose cases guided its changes. It ran at its own doses, on flat faces, and is fitted to no case, but wasn't built blind to any. Growth counted, self-limited or not, at any temperature that the paper tried, unless one foreign solid stayed favoured. The figures are rev-vdW-DF2's. Its new cases are too few for a pass. Of 6 processes that grew the metal, it grew it in 3, but all of those are just old cases with one more dose. In 6 that grew an oxide or a nitride, it grew no metal, but nothing else either. For 7 precursors, its temperatures of decomposition were a mean 219 K from the published ones (42% of the absolute temperature; +162 K with its sign), or 120 K (23%; +40 K) if their carbon can become graphite, against 85 K for guessing their median. Many of the published ones are only upper bounds, and one is disputed. On the old cases, which are no test of the changes, it grew the metal in 19 of the 24 that did (RPBE in 4, and rev-vdW-DF2 in 2 if every adsorbate crowds every other), and wrongly in 3 of the 11 that didn't. It was off by 78 K (16%; +58 K) in 18 lowest reported temperatures of growth, against 47 K for guessing, and by 267 K (50%; +255 K) in 8 of decomposition, or 126 K (24%; +37 K) with graphite, against 86 K. Temperatures outside 50 to 650 °C count as those ends, and without graphite 9 of the 15 precursors didn't decompose below 650 °C. Most of the processes that grew the metal burn the ligands of Ru, Rh or Ir, and none confirms the model's growth from a chloride, or of a silicide or an aluminide. The model also missed our pass mark on published processes for Co, Cu, Ni, Pt, W and four nitrides, with no silicide or aluminide among them. They were listed beforehand, but the model was then changed after runs on closely related cycles, and a few weren't calculated. In rev-vdW-DF2 it grew the metal in 13 of 15 that did (7 if every adsorbate crowds every other, and 4 in RPBE), though two of those were only a Cu precursor's own decomposition. The count stayed at 13 until more of nitrogen's steps were added, which made it 14, but that came after these results had been seen, so the gain is no test. It grew the metal in just 2 of 12 more that had been set aside as poorer tests. It grew a conducting nitride in 2 of 10 that did, and only from 450 °C. Of 28 that gave an oxide, another nitride or nothing, it wrongly grew the conductor in 11 (4 with that crowding), and nothing in 14. With O₂ or O₃ as the only co-reactant, all 12 processes of Co, Cu, Ni and W really gave oxides, but it gave the metal in 7. It was off by a mean 122 K (23% of the absolute temperature; +89 K with its sign) in 11 lowest reported temperatures of growth, most of all on the nitrides, against 79 K for guessing their median. In 11 temperatures of decomposition, many only bounds and none on Cu or Ni, it was off by 264 K (51%; +264 K), or 135 K (26%; +84 K) with graphite, against 66 K. Those figures count as 650 °C the 2 that didn't grow below that, and the 7 that didn't decompose (1 with graphite)."], "members": [{"member": "Al₃Ti(110)", "note": "Any metal from the precursor by itself grows at this compound face's rates, though it would soon cover the face, so such growth may be false. The precursor's carbon has no sink in the model's main runs, so any that stays shuts the face, and limits the growth by assumption. A lack of deposition by the precursor alone, or a window's upper end, is therefore no sign that it's stable. In the other limit, if its carbon can also become graphite with no barrier, which may be too easy, the precursor alone first goes on depositing at 125 °C in rev-vdW-DF2. Only bare C atoms and chains become graphite, so any other fragments can jam the face, and delay that by over 100 K. TiCl3 leaves as fast as its vapour pressure in the model allows at 200 to 225 °C in r²SCAN+rVV10; 225 °C in optB88-vdW. That rate is an upper bound, and the pressure can be several powers of ten off, so any etching, onset or end of growth there is unsure. In rev-vdW-DF2 at 175 to 300 °C a dose converts or removes nearly all of the main solid in the one layer within reach, so with a deeper reach it might go on. Near or below the simulated amounts of C* and N*, DFT's layers rebuild the face or react, so their saturation is unsure, and a real face may go on reacting.", "rev-vdW-DF2": 0.0, "r²SCAN+rVV10": 0.0, "optB88-vdW": 0.0, "RPBE": 0.0}, {"member": "γ-TiAl(110)", "note": "Any metal from the precursor by itself grows at this compound face's rates, though it would soon cover the face, so such growth may be false. The precursor's carbon has no sink in the model's main runs, so any that stays shuts the face, and limits the growth by assumption. A lack of deposition by the precursor alone, or a window's upper end, is therefore no sign that it's stable. In the other limit, if its carbon can also become graphite with no barrier, which may be too easy, the precursor alone first goes on depositing at 175 °C in rev-vdW-DF2. Only bare C atoms and chains become graphite, so any other fragments can jam the face, and delay that by over 100 K. No calculated solid limits how fast AlH3 can leave, so that volatility is assumed. TiCl3 leaves as fast as its vapour pressure in the model allows at 200 °C in r²SCAN+rVV10. That rate is an upper bound, and the pressure can be several powers of ten off, so any etching, onset or end of growth there is unsure. In rev-vdW-DF2 at 200 to 400 °C a dose converts or removes nearly all of the main solid in the one layer within reach, so with a deeper reach it might go on. Near or below the simulated amounts of C*, DFT's layers rebuild the face or react, so their saturation is unsure, and a real face may go on reacting.", "rev-vdW-DF2": 0.0, "r²SCAN+rVV10": 0.0, "optB88-vdW": 0.0, "RPBE": 0.0}], "agreement": {"margin": 25.0, "all methods but RPBE": {"on_each_member's_sign": {"agree": 0, "disagree": 0, "too_close_to_tell": 2}, "on_each_pair's_order": {"agree": 0, "disagree": 0, "too_close_to_tell": 1}}, "all methods": {"on_each_member's_sign": {"agree": 0, "disagree": 0, "too_close_to_tell": 2}, "on_each_pair's_order": {"agree": 0, "disagree": 0, "too_close_to_tell": 1}}, "r²SCAN+rVV10 against rev-vdW-DF2": {"on_each_member's_sign": {"agree": 0, "disagree": 0, "too_close_to_tell": 2}, "on_each_pair's_order": {"agree": 0, "disagree": 0, "too_close_to_tell": 1}, "mean_difference": 0.0, "mean_absolute_difference_as_percent_of_the_mean_size": null, "mean_absolute_difference_in_changes_between_members_as_percent_of_their_mean_size": null}, "optB88-vdW against rev-vdW-DF2": {"on_each_member's_sign": {"agree": 0, "disagree": 0, "too_close_to_tell": 2}, "on_each_pair's_order": {"agree": 0, "disagree": 0, "too_close_to_tell": 1}, "mean_difference": 0.0, "mean_absolute_difference_as_percent_of_the_mean_size": null, "mean_absolute_difference_in_changes_between_members_as_percent_of_their_mean_size": null}, "RPBE against rev-vdW-DF2": {"on_each_member's_sign": {"agree": 0, "disagree": 0, "too_close_to_tell": 2}, "on_each_pair's_order": {"agree": 0, "disagree": 0, "too_close_to_tell": 1}, "mean_difference": 0.0, "mean_absolute_difference_as_percent_of_the_mean_size": null, "mean_absolute_difference_in_changes_between_members_as_percent_of_their_mean_size": null}}}]}